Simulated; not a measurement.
{"subject": "Diffusion of Cu in place of Al, with one Al vacancy, along the Σ3 (112)[1-10] symmetric tilt boundary of Al3Sc (L12)", "series": ["Vacancies, alone or with a guest, diffusing along the Σ3 (112)[1-10] symmetric tilt boundary of Al3Sc (L12), in which the moving element changes", "Diffusion of Cu in place of Al, with one Al vacancy, along grain boundaries of Al3Sc (L12), in which the boundary changes"], "method": "Plane-wave PAW r²SCAN, at a cutoff of 450 eV, with no spin–orbit coupling, zero-point energy, tunnelling or entropy. The periodic cell has 240 sites and one defect, 13.6 Å from its images. Its size is fixed, as are the atoms at its second boundary, 12.8 Å away. The perfect crystal's cell has 108 sites, and meshes that are about as dense. A learned potential proposed the defect's forms and the hops between them, some of several atoms at once, within about 4.5 Å of the boundary. An optimiser of ours then relaxed on r²SCAN's forces the forms that might be lowest, and the forms and saddles of the lowest routes, aiming at 0.03 eV/Å, on 2 k-points and with a Gaussian smearing of 0.25 eV. Those runs had no spin. It passed by those of the host's hops that the potential, corrected by the case's DFT results, put about 0.3 eV or more under their route's top. Hops in which atoms pass from site to site in a ring round the cell, or that take an antisite about half its width from the rest of the defect, were left out. Each relaxed hop was traced from end to end, in steps that move no atom by more than about 1 Å, so a short one may have no points but its ends and its top. No frequencies were calculated. Each energy is a single point on 15 k-points, with a search for lower electronic states, extrapolated from a smearing of 0.15 eV. There the program solves a few k-points and interpolates to the rest, and the search's trials take a coarser mesh. The other methods are such single points on r²SCAN's deciding structures, on 15 k-points, scaled to their own volume of Al3Sc: PBEsol (360 eV, lengths × 0.9961) and RPBE (360 eV, lengths × 1.0128). Lengths, charges and moments are r²SCAN's. A route is a chain of hops that carries Cu on without end, at least partly along the named direction, and its migration barrier is its highest point over that defect's lowest form. A guest and its vacancy or extra atom travel together, within about half the cell's width, so routes on which they part are left out. Of the host's atoms only Al was sent from site to site, so forms and routes with antisites weren't sought, though any that turned up count. They could raise or lower the barrier. Each migration barrier counts from the lowest state in its own cell, so where the boundary binds the mover it can have a higher one than the crystal and still carry more.", "known_errors": "In random cases without a gap, a second search, twice as hard and on another potential, changed the easiest direction's value by 0.03 eV on average (2% of the mean value), and by over 0.1 eV in 4 of 32, and the other direction's by 0.02 eV on average (1% of the mean value), and by over 0.1 eV in 3 of 32. In tests, mostly of metals' grain boundaries, a new search in a cell of about twice the area changed the easiest direction's value by 0.15 eV on average (8% of the mean value), and by over 0.1 eV in 7 of 12, and the other direction's by 0.13 eV on average (6% of the mean value), and by over 0.1 eV in 3 of 11. One ordered boundary or interface at 0 K isn't a real one, which is more disordered and has many routes. ", "lab_check": "Too few measurements could be compared to pass or fail our migration barriers in conducting compounds. The mean error of r²SCAN was 1.56 eV for 3 loosely measured activation energies of guests in films of TiN (205% of their size, with all of ours too high). Such measurements disagree widely, and a film may have open gaps between its grains.", "clean_boundary": {"method": "r²SCAN", "crystal": "L12", "sigma": 3, "disorientation_deg": 60.0, "energy_J_m2": 0.94, "excess_volume_A": 0.29, "roomiest_hole_radius_A": 2.17, "roomiest_hole_radius_in_the_bulk_A": 2.04, "repeat_in_coincidence_cells": 2, "found_by": "A search of 9,263 trials on interatomic potentials, ranked by the learned PET-MAD, varied the grains' slide, the boundary's number of atoms and its repeat, at the crystal's composition. r²SCAN relaxed the lowest candidates, and this is the lowest of those that ended soundly, or the simplest that ties with it. Another form lies within 3% of its energy.", "parted_faces": "That work of separation is to the faces that its cut leaves. "}, "in_the_perfect_crystal": [{"defect": "Cu in place of Al, with one Al vacancy", "searched": {"PET-MAD": {"starts": 30, "forms": 12, "paths": 37}, "r²SCAN": {"forms": 12, "paths": 7, "further_tops_looked_at": 4}}, "forms": [{"form": "A", "Cu": {"neighbours_A": {"Al": [2.81, 2.82, 2.82, 2.82, 2.82, 2.82, 2.83, 2.83], "Sc": [2.92, 2.92, 2.92, 2.92]}, "next_atom_beyond_those_A": 4.08, "Voronoi_volume_A3": 16.4, "from_the_nearest_Al_site_A": 0.0, "Bader_charge_e": -0.93}, "emptiest_Al_site_before_it_was_emptied": {"neighbours_A": {"Sc": [2.89, 2.89, 2.89, 2.89], "Al": [2.89, 2.89, 2.89, 2.89, 2.89, 2.89, 2.89, 2.89]}, "next_atom_beyond_those_A": 4.09, "Voronoi_volume_A3": 17.1}, "nearest_atom_to_that_site_now_A": 2.86, "Cu_to_that_A": 7.64, "over_the_lowest_form_eV": {"r²SCAN": 0.0}}, {"form": "B", "Cu": {"neighbours_A": {"Al": [2.82, 2.82, 2.82, 2.82, 2.82, 2.82, 2.82, 2.83], "Sc": [2.91, 2.92, 2.92, 2.92]}, "next_atom_beyond_those_A": 4.08, "Voronoi_volume_A3": 16.4, "from_the_nearest_Al_site_A": 0.0, "Bader_charge_e": -0.93}, "emptiest_Al_site_before_it_was_emptied": {"neighbours_A": {"Sc": [2.89, 2.89, 2.89, 2.89], "Al": [2.89, 2.89, 2.89, 2.89, 2.89, 2.89, 2.89, 2.89]}, "next_atom_beyond_those_A": 4.09, "Voronoi_volume_A3": 17.1}, "nearest_atom_to_that_site_now_A": 2.86, "Cu_to_that_A": 7.08, "over_the_lowest_form_eV": {"r²SCAN": 0.0}}, {"form": "C", "Cu": {"neighbours_A": {"Al": [2.81, 2.81, 2.81, 2.81, 2.82, 2.83, 2.83, 2.85], "Sc": [2.91, 2.91, 2.91, 2.92]}, "next_atom_beyond_those_A": 4.07, "Voronoi_volume_A3": 16.4, "from_the_nearest_Al_site_A": 0.01, "Bader_charge_e": -0.94}, "emptiest_Al_site_before_it_was_emptied": {"neighbours_A": {"Sc": [2.89, 2.89, 2.89, 2.89], "Al": [2.89, 2.89, 2.89, 2.89, 2.89, 2.89, 2.89, 2.89]}, "next_atom_beyond_those_A": 4.09, "Voronoi_volume_A3": 17.1}, "nearest_atom_to_that_site_now_A": 2.85, "Cu_to_that_A": 5.01, "over_the_lowest_form_eV": {"r²SCAN": 0.04}}, {"form": "D", "Cu": {"neighbours_A": {"Al": [2.79, 2.79, 2.79, 2.79, 2.84, 2.85, 2.85, 2.86], "Sc": [2.91, 2.91, 2.91, 2.91]}, "next_atom_beyond_those_A": 4.03, "Voronoi_volume_A3": 16.3, "from_the_nearest_Al_site_A": 0.05, "Bader_charge_e": -0.94}, "emptiest_Al_site_before_it_was_emptied": {"neighbours_A": {"Sc": [2.89, 2.89, 2.89, 2.89], "Al": [2.89, 2.89, 2.89, 2.89, 2.89, 2.89, 2.89, 2.89]}, "next_atom_beyond_those_A": 4.09, "Voronoi_volume_A3": 17.1}, "nearest_atom_to_that_site_now_A": 2.86, "Cu_to_that_A": 4.13, "over_the_lowest_form_eV": {"r²SCAN": 0.06}}, {"form": "E", "Cu": {"neighbours_A": {"Al": [2.72, 2.76, 2.76, 2.78, 2.85, 2.85, 2.86], "Sc": [2.87, 2.87, 2.94, 2.94]}, "next_atom_beyond_those_A": 4.0, "Voronoi_volume_A3": 17.3, "from_the_nearest_Al_site_A": 0.12, "Bader_charge_e": -0.99}, "emptiest_Al_site_before_it_was_emptied": {"neighbours_A": {"Sc": [2.89, 2.89, 2.89, 2.89], "Al": [2.89, 2.89, 2.89, 2.89, 2.89, 2.89, 2.89, 2.89]}, "next_atom_beyond_those_A": 4.09, "Voronoi_volume_A3": 17.1}, "nearest_atom_to_that_site_now_A": 2.8, "Cu_to_that_A": 3.0, "over_the_lowest_form_eV": {"r²SCAN": 0.16}}], "main_hops": [{"hop": 1, "between_forms": ["one that isn't listed", "A"], "atoms_that_move_A": [["Al", 2.82]], "Al_at_the_top": {"neighbours_A": {"Al": [2.54, 2.55, 2.94, 2.95], "Sc": [2.78, 2.78]}, "next_atom_beyond_those_A": 3.43, "Voronoi_volume_A3": 21.7, "Bader_charge_e": -0.71}, "top_over_the_lowest_form_eV": {"r²SCAN": 1.05}}, {"hop": 2, "between_forms": ["D", "one that isn't listed"], "atoms_that_move_A": [["Al", 2.83]], "Al_at_the_top": {"neighbours_A": {"Al": [2.54, 2.54, 2.94, 2.95], "Sc": [2.77, 2.77]}, "next_atom_beyond_those_A": 3.43, "Voronoi_volume_A3": 21.6, "Bader_charge_e": -0.73}, "top_over_the_lowest_form_eV": {"r²SCAN": 1.1}}, {"hop": 3, "between_forms": ["E", "E"], "atoms_that_move_A": [["Cu", 3.12]], "Cu_at_the_top": {"neighbours_A": {"Al": [2.37, 2.37, 2.63, 2.63], "Sc": [2.91, 2.91]}, "next_atom_beyond_those_A": 3.59, "Voronoi_volume_A3": 20.4, "Bader_charge_e": -1.41}, "top_over_its_two_ends_eV": {"r²SCAN": [0.95, 0.95]}, "top_over_the_lowest_form_eV": {"r²SCAN": 1.11}}, {"hop": 4, "between_forms": ["D", "E"], "atoms_that_move_A": [["Al", 2.84]], "Al_at_the_top": {"neighbours_A": {"Al": [2.51, 2.51, 2.79], "Sc": [2.82, 2.82], "Cu": [2.98]}, "next_atom_beyond_those_A": 3.5, "Voronoi_volume_A3": 21.5, "Bader_charge_e": -0.73}, "top_over_its_two_ends_eV": {"r²SCAN": [1.09, 0.99]}, "top_over_the_lowest_form_eV": {"r²SCAN": 1.15}}], "lowest_route_in_any_direction": {"hops_in_a_repeat": 16, "repeat_A": 4.09, "highest_hop": 4, "migration_barrier_eV": {"r²SCAN": 1.15, "PBEsol": 1.16, "RPBE": 1.01}}}], "at_the_boundary": [{"defect": "Cu in place of Al, with one Al vacancy", "searched": {"PET-MAD": {"starts": 292, "forms": 281, "paths": 309}, "r²SCAN": {"forms": 34, "paths": 24, "further_tops_looked_at": 8}}, "forms": [{"form": "A", "Cu": {"height_A": 0.43, "neighbours_A": {"Al": [2.53, 2.6, 2.61, 2.66, 2.74, 2.84], "Sc": [2.78, 2.79, 2.8]}, "next_atom_beyond_those_A": 3.79, "Voronoi_volume_A3": 16.8, "from_the_nearest_Al_site_A": 0.25, "Bader_charge_e": -1.44}, "emptiest_Al_site_before_it_was_emptied": {"height_A": 0.87, "neighbours_A": {"Sc": [2.82, 2.82, 3.1], "Al": [2.84, 2.84, 2.9, 2.9, 2.98, 2.98, 3.04, 3.04]}, "next_atom_beyond_those_A": 3.5, "Voronoi_volume_A3": 18.5}, "nearest_atom_to_that_site_now_A": 2.59, "Cu_to_that_A": 3.11, "over_the_lowest_form_eV": {"r²SCAN": 0.0}}, {"form": "B", "Cu": {"height_A": 0.45, "neighbours_A": {"Al": [2.54, 2.55, 2.55, 2.63, 2.67, 3.2], "Sc": [2.69, 2.76, 2.78]}, "next_atom_beyond_those_A": 3.73, "Voronoi_volume_A3": 16.1, "from_the_nearest_Al_site_A": 0.35, "Bader_charge_e": -1.64}, "emptiest_Al_site_before_it_was_emptied": {"height_A": 0.35, "neighbours_A": {"Al": [2.67, 2.78, 2.78, 2.82, 2.85, 2.9, 2.91], "Sc": [2.77, 2.79, 2.84]}, "next_atom_beyond_those_A": 3.46, "Voronoi_volume_A3": 17.1}, "nearest_atom_to_that_site_now_A": 2.34, "Cu_to_that_A": 3.06, "over_the_lowest_form_eV": {"r²SCAN": 0.08}}, {"form": "C", "Cu": {"height_A": 0.43, "neighbours_A": {"Al": [2.52, 2.54, 2.62, 2.69, 2.71], "Sc": [2.67, 2.78, 2.83, 2.97]}, "next_atom_beyond_those_A": 3.66, "Voronoi_volume_A3": 16.2, "from_the_nearest_Al_site_A": 0.2}, "emptiest_Al_site_before_it_was_emptied": {"height_A": 0.42, "neighbours_A": {"Al": [2.72, 2.72, 2.73, 2.76, 2.91, 2.97], "Sc": [2.76, 2.79, 2.88, 2.93]}, "next_atom_beyond_those_A": 3.67, "Voronoi_volume_A3": 17.3}, "nearest_atom_to_that_site_now_A": 2.44, "Cu_to_that_A": 3.17, "over_the_lowest_form_eV": {"r²SCAN": 0.13}}, {"form": "D", "Cu": {"height_A": 2.01, "neighbours_A": {"Al": [2.52, 2.65, 2.66, 2.72, 2.76, 2.83, 2.96], "Sc": [2.77, 2.89, 2.92]}, "next_atom_beyond_those_A": 3.86, "Voronoi_volume_A3": 16.8, "from_the_nearest_Al_site_A": 0.11, "Bader_charge_e": -1.19}, "emptiest_Al_site_before_it_was_emptied": {"height_A": 0.35, "neighbours_A": {"Al": [2.67, 2.78, 2.78, 2.82, 2.85, 2.9, 2.91], "Sc": [2.77, 2.79, 2.84]}, "next_atom_beyond_those_A": 3.46, "Voronoi_volume_A3": 17.1}, "nearest_atom_to_that_site_now_A": 2.58, "Cu_to_that_A": 2.77, "over_the_lowest_form_eV": {"r²SCAN": 0.25}}, {"form": "E", "Cu": {"height_A": 1.2, "neighbours_A": {"Al": [2.66, 2.68, 2.68, 2.69, 2.88, 2.91, 3.14, 3.18], "Sc": [2.85, 2.89, 2.94]}, "next_atom_beyond_those_A": 3.86, "Voronoi_volume_A3": 17.8, "from_the_nearest_Al_site_A": 0.34, "Bader_charge_e": -0.94}, "emptiest_Al_site_before_it_was_emptied": {"height_A": 2.32, "neighbours_A": {"Al": [2.73, 2.83, 2.84, 2.87, 2.93, 3.08, 3.17, 3.46, 3.5], "Sc": [2.83, 2.93, 3.09, 3.48]}, "next_atom_beyond_those_A": 3.93, "Voronoi_volume_A3": 18.9}, "nearest_atom_to_that_site_now_A": 2.63, "Cu_to_that_A": 3.81, "over_the_lowest_form_eV": {"r²SCAN": 0.77}}, {"form": "F", "Cu": {"height_A": 0.39, "neighbours_A": {"Al": [2.6, 2.6, 2.66, 2.84, 3.03], "Sc": [2.7, 2.8, 2.81, 2.85]}, "next_atom_beyond_those_A": 3.56, "Voronoi_volume_A3": 17.8, "from_the_nearest_Al_site_A": 0.09, "Bader_charge_e": -1.29}, "emptiest_Al_site_before_it_was_emptied": {"height_A": 1.83, "neighbours_A": {"Al": [2.72, 2.73, 2.77, 2.78, 2.89, 2.99, 3.03], "Sc": [2.92, 2.94, 2.94, 3.18]}, "next_atom_beyond_those_A": 3.95, "Voronoi_volume_A3": 17.8}, "nearest_atom_to_that_site_now_A": 2.54, "Cu_to_that_A": 2.8, "over_the_lowest_form_eV": {"r²SCAN": 0.81}}, {"form": "G", "Cu": {"height_A": 0.45, "neighbours_A": {"Al": [2.6, 2.61, 2.63, 2.93, 2.97], "Sc": [2.73, 2.74, 2.76, 2.84]}, "next_atom_beyond_those_A": 3.56, "Voronoi_volume_A3": 17.4, "from_the_nearest_Al_site_A": 0.12, "Bader_charge_e": -1.34}, "emptiest_Al_site_before_it_was_emptied": {"height_A": 0.89, "neighbours_A": {"Al": [2.73, 2.76, 2.79, 2.8, 2.86, 3.02, 3.12], "Sc": [2.88, 2.88, 2.95, 3.11]}, "next_atom_beyond_those_A": 3.93, "Voronoi_volume_A3": 17.9}, "nearest_atom_to_that_site_now_A": 2.53, "Cu_to_that_A": 2.87, "over_the_lowest_form_eV": {"r²SCAN": 0.82}}, {"form": "H", "Cu": {"height_A": 1.33, "neighbours_A": {"Al": [2.45, 2.56, 2.58, 2.6, 2.64, 3.09], "Sc": [2.77, 2.86, 2.92]}, "next_atom_beyond_those_A": 3.15, "Voronoi_volume_A3": 15.6, "from_the_nearest_Al_site_A": 0.49}, "emptiest_Al_site_before_it_was_emptied": {"height_A": 0.35, "neighbours_A": {"Al": [2.67, 2.78, 2.78, 2.82, 2.85, 2.9, 2.91], "Sc": [2.77, 2.79, 2.84]}, "next_atom_beyond_those_A": 3.46, "Voronoi_volume_A3": 17.1}, "nearest_atom_to_that_site_now_A": 2.56, "Cu_to_that_A": 3.17, "host_atoms_well_off_their_sites": 1, "over_the_lowest_form_eV": {"r²SCAN": 1.0}}, {"form": "I", "Cu": {"height_A": 0.07, "neighbours_A": {"Al": [2.33, 2.35, 2.49, 2.51, 2.52, 2.89], "Sc": [2.91, 2.97]}, "next_atom_beyond_those_A": 3.61, "Voronoi_volume_A3": 16.6, "from_the_nearest_Al_site_A": 1.58}, "emptiest_Al_site_before_it_was_emptied": {"height_A": 1.91, "neighbours_A": {"Al": [2.67, 2.67, 2.82, 2.82, 2.83, 2.83, 2.92, 2.92], "Sc": [2.84, 2.9, 2.9]}, "next_atom_beyond_those_A": 3.89, "Voronoi_volume_A3": 16.6}, "nearest_atom_to_that_site_now_A": 2.06, "Cu_to_that_A": 2.06, "host_atoms_well_off_their_sites": 1, "over_the_lowest_form_eV": {"r²SCAN": 1.12}}], "main_hops": [{"hop": 1, "between_forms": ["D", "B"], "atoms_that_move_A": [["Cu", 2.99], ["Al", 2.12]], "Cu_at_the_top": {"height_A": 0.37, "neighbours_A": {"Al": [2.45, 2.48, 2.57], "Sc": [2.69, 2.82]}, "next_atom_beyond_those_A": 3.18, "Voronoi_volume_A3": 19.6, "Bader_charge_e": -1.28}, "top_over_its_two_ends_eV": {"r²SCAN": [0.71, 0.88]}, "top_over_the_lowest_form_eV": {"r²SCAN": 0.96}}, {"hop": 2, "between_forms": ["one that isn't listed", "one that isn't listed"], "atoms_that_move_A": [["Al", 2.85]], "Al_at_the_top": {"height_A": 0.1, "neighbours_A": {"Al": [2.46, 2.69, 2.95], "Sc": [2.68], "Cu": [3.1]}, "next_atom_beyond_those_A": 3.26, "Voronoi_volume_A3": 21.9}, "top_over_the_lowest_form_eV": {"r²SCAN": 1.06}}, {"hop": 3, "between_forms": ["G", "one that isn't listed"], "atoms_that_move_A": [["Al", 2.96]], "Al_at_the_top": {"height_A": 0.75, "neighbours_A": {"Al": [2.75, 2.76, 2.78, 2.82], "Sc": [2.81, 2.84]}, "next_atom_beyond_those_A": 3.13, "Voronoi_volume_A3": 20.9, "Bader_charge_e": -0.3}, "top_over_the_lowest_form_eV": {"r²SCAN": 1.07}}, {"hop": 4, "between_forms": ["G", "F"], "atoms_that_move_A": [["Al", 2.35]], "Al_at_the_top": {"height_A": 0.45, "neighbours_A": {"Cu": [2.41]}, "next_atom_beyond_those_A": 2.94, "Voronoi_volume_A3": 22.8, "Bader_charge_e": 0.17}, "top_over_its_two_ends_eV": {"r²SCAN": [0.33, 0.34]}, "top_over_the_lowest_form_eV": {"r²SCAN": 1.15}}, {"hop": 5, "between_forms": ["A", "I"], "atoms_that_move_A": [["Al", 2.02], ["Cu", 1.48]], "Cu_at_the_top": {"height_A": 0.06, "neighbours_A": {"Al": [2.33, 2.34, 2.35, 2.45, 2.5, 2.75], "Sc": [2.87]}, "next_atom_beyond_those_A": 3.15, "Voronoi_volume_A3": 15.6}, "top_over_its_two_ends_eV": {"r²SCAN": [1.2, 0.08]}, "top_over_the_lowest_form_eV": {"r²SCAN": 1.2}}, {"hop": 6, "between_forms": ["I", "D"], "atoms_that_move_A": [["Cu", 2.15], ["Al", 1.74]], "Cu_at_the_top": {"height_A": 0.65, "neighbours_A": {"Al": [2.35, 2.36, 2.47, 2.52]}, "next_atom_beyond_those_A": 2.8, "Voronoi_volume_A3": 18.0}, "top_over_its_two_ends_eV": {"r²SCAN": [0.09, 0.97]}, "top_over_the_lowest_form_eV": {"r²SCAN": 1.21}}, {"hop": 7, "between_forms": ["E", "H"], "atoms_that_move_A": [["Al", 2.47]], "Al_at_the_top": {"height_A": 0.2, "neighbours_A": {"Cu": [2.36], "Al": [2.5, 2.67], "Sc": [2.78, 2.92]}, "next_atom_beyond_those_A": 3.11, "Voronoi_volume_A3": 20.5}, "top_over_its_two_ends_eV": {"r²SCAN": [0.48, 0.24]}, "top_over_the_lowest_form_eV": {"r²SCAN": 1.24}}], "lowest_route_along_[1-10]": {"hops_in_a_repeat": 34, "repeat_A": {"[1-10]": 11.56, "[11-1]": 0.0}, "highest_hop": 4, "migration_barrier_eV": {"r²SCAN": 1.15, "PBEsol": 0.83, "RPBE": 0.91}}, "lowest_route_along_[11-1]": {"hops_in_a_repeat": 15, "repeat_A": {"[1-10]": 0.0, "[11-1]": 7.08}, "highest_hop": 7, "migration_barrier_eV": {"r²SCAN": 1.24, "PBEsol": 1.17, "RPBE": 1.09}}}], "result": {"in the perfect crystal": {"migration_barrier_eV": {"r²SCAN": 1.15, "PBEsol": 1.16, "RPBE": 1.01}}, "along [1-10]": {"migration_barrier_eV": {"r²SCAN": 1.15, "PBEsol": 0.83, "RPBE": 0.91}}, "along [11-1]": {"migration_barrier_eV": {"r²SCAN": 1.24, "PBEsol": 1.17, "RPBE": 1.09}}, "segregation_energy_eV_negative_if_bound": {"r²SCAN": -0.47, "PBEsol": -0.26, "RPBE": -0.23}, "easiest_top_over_the_lowest_state_in_the_perfect_crystal_eV": {"r²SCAN": 0.68, "PBEsol": 0.57, "RPBE": 0.68}, "easiest_direction_less_the_perfect_crystal_eV": {"r²SCAN": 0.0, "PBEsol": -0.33, "RPBE": -0.09}, "agreement": "In PBEsol and RPBE the migration barrier is lower along the boundary. In r²SCAN the difference is within 0.05 eV of zero. They span 0.33 eV, or 100% of the largest.", "with_the_segregation_energy_counted": {"about": "That difference plus the segregation energy is the change in the activation energy of the flux that this defect carries, while it's dilute and in equilibrium with the perfect crystal. A strongly bound one soon fills its sites, and then gains less. Another defect may carry more.", "easiest_direction_less_the_perfect_crystal_eV": {"r²SCAN": -0.47, "PBEsol": -0.59, "RPBE": -0.32}, "agreement": "The methods agree on the sign. In r²SCAN, PBEsol and RPBE that flux has a lower activation energy along the boundary. They span 0.27 eV, or 46% of the largest."}, "log10_rates": {"about": "The common logarithm of (kT/h) exp(−E/kT), per second, with that migration barrier as E. The prefactor is assumed, and entropies and correlation are left out, so it may be off by a few powers of ten. It's for a defect that is already there.", "at_100_C": {"easiest direction": {"r²SCAN": -2.6, "PBEsol": 1.7, "RPBE": 0.6, "spread": 4.3}, "perfect crystal": {"r²SCAN": -2.6, "PBEsol": -2.8, "RPBE": -0.8, "spread": 2.0}}, "at_400_C": {"easiest direction": {"r²SCAN": 4.5, "PBEsol": 6.9, "RPBE": 6.3, "spread": 2.4}, "perfect crystal": {"r²SCAN": 4.5, "PBEsol": 4.5, "RPBE": 5.6, "spread": 1.1}}}}, "structures": {"of": "Cu in place of Al, with one Al vacancy, at the boundary, relaxed in r²SCAN", "cell_A": [[11.5587, 7.0782, 0.0], [-11.5587, 7.0782, 0.0], [0.0, 0.0, 25.6101]], "boundary_at_z_A": 12.81, "symbols": "Sc Sc Sc Sc Sc Sc Sc Sc Sc Sc Al Al Al Al Al Al Al Al Al Al Al Al Al Al Al Al Al Al Al Al Al Al Al Al Al Al Al Al Al Al Sc Sc Sc Sc Sc Sc Sc Sc Sc Sc Sc Sc Sc Sc Sc Sc Sc Sc Sc Sc Sc Sc Sc Sc Sc Sc Sc Sc Sc Sc Sc Sc Sc Sc Sc Sc Sc Sc Sc Sc Sc Sc Sc Sc Sc Sc Sc Sc Sc Sc Al Al Al Al Al Al Al Al Al Al Al Al Al Al Al Al Al Al Al Al Al Al Al Al Al Al Al Al Al Al Al Al Al Al Al Al Al Al Al Al Al Al Al Al Al Al Al Al Al Al Al Al Al Al Al Al Al Al Al Al Al Al Al Al Al Al Al Al Al Al Al Al Al Al Al Al Al Al Al Al Al Al Al Al Al Al Al Al Al Al Al Al Al Al Al Al Al Al Al Al Al Al Al Al Al Al Al Al Al Al Al Al Al Al Al Al Al Al Al Al Al Al Al Al Al Al Al Al Al Al Al Al Al Al Al Al Al Al Al Al Al Al Al Al Al Al Al Al Cu", "lowest_form_A": [[0.0, 2.24, 0.12], [2.96, 2.21, 0.86], [8.6, 2.21, 0.86], [2.88, 4.8, 23.65], [8.68, 4.8, 23.65], [0.0, 9.32, 0.12], [2.96, 9.29, 0.86], [8.6, 9.29, 0.86], [2.88, 11.88, 23.65], [8.68, 11.88, 23.65], [4.39, 4.61, 0.35], [7.17, 4.61, 0.35], [1.48, 4.7, 0.42], [10.07, 4.7, 0.42], [5.78, 2.12, 0.87], [1.39, 7.02, 1.83], [10.17, 7.02, 1.83], [7.18, 6.94, 1.86], [4.37, 6.94, 1.86], [5.78, 4.84, 23.7], [0.0, 4.73, 23.75], [10.0, 0.05, 24.72], [7.21, 0.09, 24.72], [4.35, 0.09, 24.72], [1.56, 0.05, 24.72], [4.39, 11.69, 0.35], [7.17, 11.69, 0.35], [1.48, 11.78, 0.42], [10.07, 11.78, 0.42], [5.78, 9.2, 0.87], [1.39, 14.1, 1.83], [10.17, 14.1, 1.83], [7.18, 14.02, 1.86], [4.37, 14.02, 1.86], [5.78, 11.91, 23.7], [0.0, 11.81, 23.75], [10.0, 7.13, 24.72], [7.21, 7.17, 24.72], [4.35, 7.17, 24.72], [1.56, 7.13, 24.72], [5.78, 4.57, 2.78], [0.0, 4.62, 2.78], [8.68, 6.98, 4.35], [2.88, 6.97, 4.35], [0.01, 2.27, 5.98], [5.78, 2.25, 6.01], [2.9, 4.63, 7.75], [8.68, 4.63, 7.74], [5.78, 6.98, 9.32], [-0.0, 6.99, 9.4], [8.68, 2.32, 10.88], [2.92, 2.3, 10.89], [0.04, 4.82, 12.92], [8.36, 4.76, 13.54], [3.08, 4.83, 13.6], [5.78, 2.47, 15.62], [0.0, 2.44, 15.58], [2.87, 0.09, 17.15], [8.68, 0.1, 17.14], [0.0, 4.8, 18.77], [5.78, 4.83, 18.81], [8.67, 2.46, 20.56], [2.89, 2.46, 20.57], [5.78, 0.12, 22.14], [-0.0, 0.09, 22.21], [5.78, 11.65, 2.78], [0.0, 11.7, 2.78], [8.68, 14.05, 4.36], [2.89, 14.05, 4.36], [0.0, 9.34, 5.98], [5.78, 9.33, 6.0], [2.9, 11.7, 7.77], [8.67, 11.71, 7.78], [5.79, 14.08, 9.39], [0.01, 14.07, 9.4], [8.68, 9.37, 10.84], [2.88, 9.36, 10.85], [-0.07, 11.88, 12.93], [8.61, 11.94, 13.66], [2.93, 11.93, 13.66], [5.78, 9.57, 15.58], [-0.0, 9.51, 15.59], [2.9, 7.17, 17.16], [8.66, 7.17, 17.15], [-0.01, 11.88, 18.77], [5.78, 11.9, 18.8], [8.66, 9.54, 20.56], [2.89, 9.54, 20.57], [5.78, 7.2, 22.14], [0.0, 7.17, 22.21], [8.66, 4.58, 2.74], [2.9, 4.58, 2.74], [1.43, 2.23, 3.41], [10.14, 2.22, 3.41], [7.22, 2.21, 3.48], [4.34, 2.2, 3.48], [0.0, 6.99, 4.35], [5.78, 6.97, 4.35], [1.45, 4.63, 5.22], [10.12, 4.63, 5.22], [7.23, 4.62, 5.22], [4.34, 4.62, 5.22], [8.68, 2.26, 5.99], [2.89, 2.26, 6.0], [4.33, 6.97, 6.85], [7.24, 6.98, 6.85], [10.13, 6.98, 6.86], [1.44, 6.98, 6.86], [0.0, 4.63, 7.75], [5.78, 4.61, 7.75], [7.23, 2.26, 8.5], [4.35, 2.26, 8.51], [10.13, 2.26, 8.49], [1.45, 2.26, 8.49], [8.66, 6.98, 9.36], [2.9, 6.97, 9.37], [1.5, 4.7, 10.35], [10.08, 4.7, 10.33], [7.22, 4.7, 10.37], [4.36, 4.69, 10.4], [5.86, 2.38, 11.02], [0.02, 2.35, 10.96], [1.55, 7.04, 11.9], [4.33, 7.02, 11.9], [7.22, 7.02, 11.89], [9.99, 7.03, 11.89], [4.47, 2.33, 13.22], [10.04, 2.34, 13.24], [1.5, 2.36, 13.24], [10.21, 0.02, 14.63], [1.35, 0.02, 14.62], [4.37, 0.08, 14.69], [7.19, 0.13, 14.66], [2.92, 2.51, 15.55], [8.6, 2.49, 15.49], [10.1, 4.82, 16.16], [1.44, 4.84, 16.19], [4.36, 4.85, 16.28], [7.21, 4.84, 16.28], [-0.02, 0.06, 17.14], [5.78, 0.09, 17.17], [10.1, 2.44, 18.01], [1.44, 2.44, 18.02], [4.33, 2.45, 18.04], [7.23, 2.45, 18.04], [2.88, 4.8, 18.78], [8.67, 4.8, 18.78], [7.23, 0.11, 19.66], [4.32, 0.11, 19.66], [1.43, 0.1, 19.67], [10.12, 0.1, 19.67], [-0.0, 2.45, 20.55], [5.78, 2.48, 20.56], [4.33, 4.85, 21.28], [7.23, 4.85, 21.28], [1.43, 4.82, 21.28], [10.13, 4.82, 21.28], [2.9, 0.12, 22.19], [8.66, 0.12, 22.18], [10.06, 2.38, 23.17], [1.49, 2.38, 23.18], [4.36, 2.41, 23.28], [7.2, 2.42, 23.28], [8.66, 11.66, 2.75], [2.9, 11.66, 2.75], [1.42, 9.3, 3.41], [10.14, 9.3, 3.41], [7.22, 9.29, 3.47], [4.34, 9.29, 3.47], [0.01, 14.07, 4.35], [5.78, 14.05, 4.36], [1.45, 11.71, 5.22], [10.12, 11.71, 5.23], [7.23, 11.71, 5.24], [4.34, 11.71, 5.24], [8.68, 9.35, 5.98], [2.88, 9.35, 5.99], [4.34, 14.05, 6.88], [7.23, 14.05, 6.88], [10.12, 14.06, 6.88], [1.45, 14.06, 6.88], [0.01, 11.71, 7.74], [5.78, 11.7, 7.77], [7.23, 9.32, 8.47], [4.33, 9.32, 8.47], [10.14, 9.34, 8.48], [1.43, 9.34, 8.48], [8.66, 14.06, 9.41], [2.91, 14.06, 9.41], [1.49, 11.78, 10.38], [10.07, 11.78, 10.38], [7.21, 11.78, 10.53], [4.36, 11.75, 10.48], [5.78, 9.33, 10.89], [-0.01, 9.43, 10.96], [1.54, 14.1, 11.92], [4.33, 14.06, 11.94], [7.22, 14.12, 11.95], [10.02, 14.1, 11.92], [7.17, 9.56, 13.16], [4.39, 9.56, 13.16], [10.08, 9.44, 13.22], [1.47, 9.44, 13.22], [5.78, 12.04, 13.67], [10.12, 7.08, 14.6], [1.42, 7.1, 14.62], [4.39, 7.19, 14.63], [7.17, 7.18, 14.62], [2.9, 9.55, 15.54], [8.65, 9.55, 15.53], [10.15, 11.91, 16.2], [1.4, 11.91, 16.2], [4.32, 11.92, 16.28], [7.22, 11.94, 16.27], [0.01, 7.15, 17.15], [5.78, 7.18, 17.15], [10.11, 9.52, 18.02], [1.44, 9.51, 18.02], [4.33, 9.53, 18.03], [7.22, 9.53, 18.03], [2.88, 11.89, 18.79], [8.68, 11.89, 18.79], [7.23, 7.19, 19.66], [4.33, 7.19, 19.66], [1.44, 7.17, 19.67], [10.11, 7.17, 19.66], [-0.0, 9.53, 20.54], [5.78, 9.56, 20.55], [4.33, 11.93, 21.28], [7.23, 11.93, 21.28], [1.43, 11.9, 21.28], [10.12, 11.9, 21.28], [2.9, 7.2, 22.19], [8.65, 7.2, 22.18], [10.06, 9.46, 23.17], [1.49, 9.46, 23.18], [4.36, 9.49, 23.28], [7.2, 9.49, 23.28], [7.2, 2.23, 13.24]], "top_of_the_easiest_route_A": [[0.0, 2.24, 0.12], [2.96, 2.21, 0.86], [8.6, 2.21, 0.86], [2.88, 4.8, 23.65], [8.68, 4.8, 23.65], [0.0, 9.32, 0.12], [2.96, 9.29, 0.86], [8.6, 9.29, 0.86], [2.88, 11.88, 23.65], [8.68, 11.88, 23.65], [4.39, 4.61, 0.35], [7.17, 4.61, 0.35], [1.48, 4.7, 0.42], [10.07, 4.7, 0.42], [5.78, 2.12, 0.87], [1.39, 7.02, 1.83], [10.17, 7.02, 1.83], [7.18, 6.94, 1.86], [4.37, 6.94, 1.86], [5.78, 4.84, 23.7], [0.0, 4.73, 23.75], [10.0, 0.05, 24.72], [7.21, 0.09, 24.72], [4.35, 0.09, 24.72], [1.56, 0.05, 24.72], [4.39, 11.69, 0.35], [7.17, 11.69, 0.35], [1.48, 11.78, 0.42], [10.07, 11.78, 0.42], [5.78, 9.2, 0.87], [1.39, 14.1, 1.83], [10.17, 14.1, 1.83], [7.18, 14.02, 1.86], [4.37, 14.02, 1.86], [5.78, 11.91, 23.7], [0.0, 11.81, 23.75], [10.0, 7.13, 24.72], [7.21, 7.17, 24.72], [4.35, 7.17, 24.72], [1.56, 7.13, 24.72], [5.78, 4.56, 2.78], [0.0, 4.61, 2.78], [8.68, 6.96, 4.36], [2.88, 6.95, 4.36], [-0.0, 2.24, 5.98], [5.78, 2.22, 6.01], [2.89, 4.59, 7.78], [8.67, 4.58, 7.8], [5.78, 6.92, 9.34], [-0.01, 6.98, 9.44], [8.69, 2.19, 10.9], [2.87, 2.27, 10.85], [-0.0, 4.8, 12.92], [8.59, 4.93, 13.64], [2.94, 4.87, 13.68], [5.78, 2.52, 15.57], [0.0, 2.49, 15.58], [2.89, 0.12, 17.16], [8.69, 0.15, 17.11], [0.0, 4.83, 18.78], [5.79, 4.85, 18.79], [8.67, 2.48, 20.55], [2.9, 2.47, 20.57], [5.78, 0.13, 22.14], [0.0, 0.1, 22.21], [5.78, 11.64, 2.78], [0.0, 11.69, 2.78], [8.68, 14.04, 4.37], [2.88, 14.03, 4.36], [-0.01, 9.32, 6.0], [5.78, 9.3, 6.01], [2.89, 11.67, 7.79], [8.66, 11.66, 7.76], [5.78, 14.01, 9.36], [-0.0, 14.03, 9.42], [8.68, 9.36, 10.85], [2.88, 9.33, 10.86], [0.01, 11.95, 13.02], [8.59, 11.91, 13.63], [2.96, 11.94, 13.67], [5.79, 9.62, 15.58], [-0.01, 9.54, 15.53], [2.87, 7.2, 17.14], [8.67, 7.2, 17.16], [-0.0, 11.91, 18.77], [5.79, 11.93, 18.79], [8.66, 9.55, 20.57], [2.89, 9.55, 20.56], [5.78, 7.21, 22.14], [0.0, 7.18, 22.2], [8.66, 4.57, 2.75], [2.9, 4.56, 2.75], [1.42, 2.21, 3.42], [10.13, 2.21, 3.42], [7.22, 2.2, 3.48], [4.34, 2.19, 3.48], [0.0, 6.97, 4.36], [5.78, 6.95, 4.36], [1.44, 4.61, 5.23], [10.11, 4.61, 5.24], [7.23, 4.6, 5.24], [4.33, 4.6, 5.24], [8.68, 2.24, 6.01], [2.88, 2.24, 6.0], [4.33, 6.93, 6.87], [7.24, 6.93, 6.87], [10.12, 6.95, 6.88], [1.44, 6.95, 6.88], [-0.01, 4.61, 7.76], [5.78, 4.57, 7.76], [7.23, 2.2, 8.5], [4.33, 2.2, 8.48], [10.13, 2.22, 8.54], [1.43, 2.22, 8.48], [8.65, 6.93, 9.41], [2.89, 6.94, 9.39], [1.46, 4.7, 10.38], [10.05, 4.65, 10.47], [7.21, 4.63, 10.54], [4.36, 4.64, 10.49], [5.78, 2.22, 10.9], [-0.01, 2.33, 10.94], [1.56, 7.02, 11.93], [4.34, 6.97, 11.92], [7.2, 6.98, 11.91], [9.99, 7.03, 11.92], [7.18, 2.48, 13.15], [4.39, 2.47, 13.16], [1.48, 2.37, 13.22], [5.76, 4.98, 13.65], [10.08, 0.26, 13.26], [1.4, 0.06, 14.64], [4.39, 0.14, 14.66], [7.22, 0.14, 14.64], [2.9, 2.51, 15.55], [8.7, 2.49, 15.4], [10.14, 4.86, 16.19], [1.44, 4.86, 16.23], [4.34, 4.89, 16.27], [7.24, 4.86, 16.27], [0.0, 0.11, 17.16], [5.8, 0.13, 17.14], [10.11, 2.47, 17.97], [1.44, 2.46, 18.03], [4.34, 2.48, 18.02], [7.24, 2.48, 18.0], [2.89, 4.83, 18.79], [8.68, 4.83, 18.79], [7.24, 0.13, 19.65], [4.33, 0.13, 19.66], [1.44, 0.12, 19.67], [10.12, 0.12, 19.65], [0.0, 2.47, 20.55], [5.79, 2.49, 20.54], [4.33, 4.86, 21.27], [7.23, 4.86, 21.27], [1.43, 4.84, 21.28], [10.13, 4.84, 21.28], [2.9, 0.13, 22.19], [8.66, 0.13, 22.18], [10.07, 2.38, 23.17], [1.49, 2.38, 23.18], [4.36, 2.42, 23.29], [7.2, 2.42, 23.28], [8.66, 11.64, 2.75], [2.9, 11.64, 2.75], [1.42, 9.29, 3.42], [10.14, 9.29, 3.42], [7.22, 9.27, 3.48], [4.33, 9.27, 3.48], [0.0, 14.05, 4.36], [5.78, 14.03, 4.36], [1.44, 11.68, 5.23], [10.12, 11.69, 5.23], [7.22, 11.68, 5.23], [4.33, 11.67, 5.24], [8.68, 9.32, 5.99], [2.88, 9.32, 6.0], [4.33, 14.01, 6.87], [7.24, 14.02, 6.88], [10.12, 14.03, 6.88], [1.44, 14.02, 6.88], [0.0, 11.67, 7.77], [5.78, 11.65, 7.76], [7.23, 9.28, 8.48], [4.32, 9.28, 8.48], [10.13, 9.31, 8.49], [1.42, 9.31, 8.51], [8.67, 14.0, 9.38], [2.9, 14.01, 9.41], [1.47, 11.73, 10.41], [10.03, 11.82, 10.42], [7.19, 11.72, 10.48], [4.35, 11.73, 10.51], [5.78, 9.3, 10.89], [-0.04, 9.37, 11.11], [1.57, 14.1, 11.92], [4.36, 14.06, 11.93], [7.24, 14.02, 11.93], [7.16, 9.53, 13.16], [4.4, 9.55, 13.16], [10.08, 9.44, 13.22], [1.52, 9.44, 13.24], [5.78, 12.05, 13.65], [10.18, 7.15, 14.65], [1.25, 7.1, 14.62], [4.35, 7.23, 14.66], [7.17, 7.23, 14.68], [2.9, 9.6, 15.56], [8.67, 9.6, 15.55], [10.17, 12.02, 16.13], [1.42, 11.94, 16.2], [4.34, 11.97, 16.27], [7.26, 11.98, 16.25], [-0.01, 7.19, 17.14], [5.78, 7.2, 17.15], [10.11, 9.56, 18.02], [1.44, 9.55, 18.0], [4.33, 9.55, 18.03], [7.23, 9.55, 18.03], [2.88, 11.91, 18.78], [8.69, 11.92, 18.77], [7.23, 7.21, 19.66], [4.32, 7.21, 19.66], [1.43, 7.2, 19.66], [10.12, 7.2, 19.67], [0.0, 9.54, 20.54], [5.78, 9.57, 20.55], [4.33, 11.94, 21.27], [7.24, 11.95, 21.26], [1.43, 11.92, 21.28], [10.12, 11.92, 21.28], [2.9, 7.21, 22.19], [8.66, 7.21, 22.19], [10.06, 9.46, 23.18], [1.49, 9.46, 23.17], [4.36, 9.49, 23.28], [7.2, 9.49, 23.29], [10.02, 2.67, 13.18]]}, "run_times": ["search for forms and paths on the learned potential PET-MAD (239 atoms): 3,448 s on 16 vCPUs (Intel Xeon).", "r²SCAN relaxations of forms, paths and saddles in the DFT code, 77 runs (107 to 239 atoms): 128 to 2,209 s each on 8 vCPUs (AMD EPYC, AMD EPYC 9755, Intel Xeon, Intel Xeon 6975P-C, Intel Xeon Platinum 8259CL).", "search for forms and paths on the learned potential PET-MAD, 12 runs (107 to 239 atoms): 4 to 476 s each on 8 vCPUs (AMD EPYC, Intel Xeon).", "r²SCAN single point, with a search for lower electronic states, in the DFT code, 17 runs (239 to 240 atoms): 54 to 94 s each on one H100.", "PBEsol stresses of the perfect crystal, for its lattice, in the DFT code (4 atoms): 5 s on 16 vCPUs (AMD EPYC).", "PBEsol single point, with a search for lower electronic states, in the DFT code, 5 runs (239 to 240 atoms): 27 to 28 s each on one H100.", "RPBE stresses of the perfect crystal, for its lattice, in the DFT code (4 atoms): 5 s on 16 vCPUs (AMD EPYC).", "RPBE single point, with a search for lower electronic states, in the DFT code, 5 runs (239 to 240 atoms): 28 to 31 s each on one H100.", "r²SCAN single point, with a search for lower electronic states, in the DFT code, 10 runs (107 to 108 atoms): 331 to 480 s each on 8 vCPUs (AMD EPYC 9755, Intel Xeon, Intel Xeon 6975P-C).", "PBEsol single point, with a search for lower electronic states, in the DFT code, 5 runs (107 to 108 atoms): 73 to 132 s each on 8 vCPUs (AMD EPYC, AMD EPYC 9755, Intel Xeon).", "RPBE single point, with a search for lower electronic states, in the DFT code, 5 runs (107 to 108 atoms): 82 to 146 s each on 8 vCPUs (AMD EPYC, AMD EPYC 9755, Intel Xeon)."]}